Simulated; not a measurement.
{"series": "Paramagnetic pairs with Sb on a site of Sn in rutile SnO₂, at the charge +1", "what_changes": "its partner (a small v is a vacancy)", "about": "These values are gathered from the members' own records, and the series may have further members that aren't given here. A pair of members is compared in the methods that have both. The methods disagree on it if two put it in opposite orders, each by more than any stated margin, and it's otherwise too close to tell if one is within that margin. Signs are counted likewise. A percentage is null where the mean size is within the margin. Agreement between methods doesn't show that they're right.", "quantities": [{"quantity": "the principal hyperfine coupling of ¹⁷O, for the shell and along the axis where it's largest in HSE06, in MHz", "methods_and_checks": ["These are calculated by DFT in VASP, in HSE06, a dielectric-dependent PBE0, r²SCAN and PBEsol, all at HSE06's static structure, with no spin–orbit coupling. Even in the hybrids, a small isotropic part can be off by tens of per cent or more for that reason, as each record's tests on radicals show. Each cell has one k-point. For the same spin density a coupling goes as 1/S. Against measured couplings, HSE06's median error in size was 7% for nuclei other than transition-metal guests' own, which passed our check, and 39% for those, which missed it: d³ and d⁵ ions were too small, and the d⁷ and d⁸ ions of Co, Ni and Cu too large."], "members": [{"member": "Al_Sn, S = 1/2", "HSE06": -312.0, "DD-PBE0": -311.0, "r²SCAN": -294.0, "PBEsol": -156.0}, {"member": "Ga_Sn, S = 1/2", "HSE06": -316.0, "DD-PBE0": -315.0, "r²SCAN": -293.0, "PBEsol": -149.0}, {"member": "In_Sn, S = 1/2", "HSE06": -314.0, "DD-PBE0": -313.0, "r²SCAN": -265.0, "PBEsol": -137.0}, {"member": "N_O, S = 1/2", "HSE06": -9.83, "DD-PBE0": -9.82, "r²SCAN": -11.6, "PBEsol": -10.8}, {"member": "Zn_Sn, S = 1", "HSE06": -159.0, "DD-PBE0": -159.0, "r²SCAN": -172.0}], "agreement": {"margin": 1.0, "all methods": {"on_each_member's_sign": {"agree": 5, "disagree": 0}, "on_each_pair's_order": {"agree": 8, "disagree": 2}}, "DD-PBE0 against HSE06": {"on_each_member's_sign": {"agree": 5, "disagree": 0}, "on_each_pair's_order": {"agree": 10, "disagree": 0}, "mean_difference": 0.602, "mean_absolute_difference_as_percent_of_the_mean_size": 0.3, "mean_absolute_difference_in_changes_between_members_as_percent_of_their_mean_size": 0.4}, "r²SCAN against HSE06": {"on_each_member's_sign": {"agree": 5, "disagree": 0}, "on_each_pair's_order": {"agree": 8, "disagree": 1, "too_close_to_tell": 1}, "mean_difference": 15.0, "mean_absolute_difference_as_percent_of_the_mean_size": 9.4, "mean_absolute_difference_in_changes_between_members_as_percent_of_their_mean_size": 19.4}, "PBEsol against HSE06": {"on_each_member's_sign": {"agree": 4, "disagree": 0}, "on_each_pair's_order": {"agree": 4, "disagree": 2}, "mean_difference": 125.0, "mean_absolute_difference_as_percent_of_the_mean_size": 52.6, "mean_absolute_difference_in_changes_between_members_as_percent_of_their_mean_size": 59.2}}}, {"quantity": "the principal hyperfine coupling of ¹¹⁹Sn, for the shell and along the axis where it's largest in HSE06, in MHz", "methods_and_checks": ["These are calculated by DFT in VASP, in HSE06, a dielectric-dependent PBE0, r²SCAN and PBEsol, all at HSE06's static structure, with no spin–orbit coupling. Even in the hybrids, a small isotropic part can be off by tens of per cent or more for that reason, as each record's tests on radicals show. Each cell has one k-point. For the same spin density a coupling goes as 1/S. Against measured couplings, HSE06's median error in size was 7% for nuclei other than transition-metal guests' own, which passed our check, and 39% for those, which missed it: d³ and d⁵ ions were too small, and the d⁷ and d⁸ ions of Co, Ni and Cu too large."], "members": [{"member": "Al_Sn, S = 1/2", "HSE06": 121.0, "DD-PBE0": 121.0, "r²SCAN": 135.0, "PBEsol": 148.0}, {"member": "Ga_Sn, S = 1/2", "HSE06": 122.0, "DD-PBE0": 121.0, "r²SCAN": 135.0, "PBEsol": 136.0}, {"member": "In_Sn, S = 1/2", "HSE06": 124.0, "DD-PBE0": 124.0, "r²SCAN": 138.0, "PBEsol": 131.0}, {"member": "N_O, S = 1/2", "HSE06": 329.0, "DD-PBE0": 325.0, "r²SCAN": 341.0, "PBEsol": 325.0}, {"member": "Zn_Sn, S = 1", "HSE06": 82.6, "DD-PBE0": 82.3, "r²SCAN": 94.3}], "agreement": {"margin": 1.0, "all methods": {"on_each_member's_sign": {"agree": 5, "disagree": 0}, "on_each_pair's_order": {"agree": 7, "disagree": 2, "too_close_to_tell": 1}}, "DD-PBE0 against HSE06": {"on_each_member's_sign": {"agree": 5, "disagree": 0}, "on_each_pair's_order": {"agree": 9, "disagree": 0, "too_close_to_tell": 1}, "mean_difference": -1.06, "mean_absolute_difference_as_percent_of_the_mean_size": 0.7, "mean_absolute_difference_in_changes_between_members_as_percent_of_their_mean_size": 1.8}, "r²SCAN against HSE06": {"on_each_member's_sign": {"agree": 5, "disagree": 0}, "on_each_pair's_order": {"agree": 9, "disagree": 0, "too_close_to_tell": 1}, "mean_difference": 12.9, "mean_absolute_difference_as_percent_of_the_mean_size": 8.3, "mean_absolute_difference_in_changes_between_members_as_percent_of_their_mean_size": 1.3}, "PBEsol against HSE06": {"on_each_member's_sign": {"agree": 4, "disagree": 0}, "on_each_pair's_order": {"agree": 3, "disagree": 2, "too_close_to_tell": 1}, "mean_difference": 11.0, "mean_absolute_difference_as_percent_of_the_mean_size": 7.5, "mean_absolute_difference_in_changes_between_members_as_percent_of_their_mean_size": 16.0}}}]}